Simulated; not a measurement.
{"material": "Pnma Sr₂Ge(001) on C2/m As₂Te₃(100)", "family": "junctions of semiconductors and insulators", "design": {"substrate": "As2Te3", "film": "Sr2Ge", "fit": 1}, "method": "One abrupt interface between two stoichiometric slabs in vacuum, at 0 K, with the film strained to the substrate. Indices are on the axes of each space group's standard setting. Each crystal was relaxed beforehand in r²SCAN+rVV10 in VASP. The learned potential PET-MAD ranked its faces and endings, and with D3 chose the arrangement, and but for magnetic metals and some other magnets set the film's thinning and inner displacements and each slab's far face, which DFT holds as they are. r²SCAN+rVV10 in our DFT code (PAW, 480 eV, dipole correction) relaxed up to 6 Å on each side of the interface, and the same atoms of each slab alone, for up to three pairs of endings. The values are those of the pair with the highest work of separation less the cost of its two cuts, which is the potential's less what the bare slabs gain in DFT. Band edges are those of the unstrained bulk crystals in HSE06, plus any spin–orbit shift, lined up by the atoms' potentials in each slab's middle, and followed to the interface along any field there. The spin–orbit shifts of As₂Te₃ are HSE06's own, on that build. They're how far the whole zone's edges move, against the mean potential, when the coupling is turned on. The spin–orbit shifts of Sr₂Ge are from r²SCAN in VASP.", "check_against_measurements": {"summary": "The valence offsets were compared with published measurements on 103 pairs, whatever face was measured, and the conduction offsets on 40, many of them derived from measured gaps. They were 0.91 and 0.93 eV off (root mean square). Half of the valence offsets were within 0.38 eV, but 19 missed by over 1 eV, and the worst by 3.9 eV. Sorted afterwards, those with a face that is said to be made neutral by a partly filled plane, or with a warning of a field, did no better than predicting no change, and those with a gap of over 6 eV were about 1.2 eV off. The work and the dipole are unchecked. About a fifth of the library was added after this comparison: most of its magnets, ordered alloys and semimetals, every crystal of over 24 atoms, and those with Pr, Nd or a noble gas.", "properties": {"valence offset": {"bar": "missed, with a mean error in a change of 0.92 eV, against a bar of 0.35 and 1.76 for predicting no change", "least_change_taken_as_resolved": "0.95 eV"}, "conduction offset": {"bar": "missed, with a mean error in a change of 0.70 eV, against a bar of 0.35 and 1.42 for predicting no change", "least_change_taken_as_resolved": "0.95 eV"}}}, "known_limit": "Our DFT code often warns that a k-mesh, which is shifted off Γ, lacks the crystal's symmetry. For 107 bulk crystals with that warning, the HSE06 gaps were within 0.1 eV of VASP's. Its effect on the slabs is untested.", "warnings": ["Nothing tests how far the two crystals would react in time, or whether this interface could be grown. Other faces, endings or oxygen contents can give very different values."], "caution": "Some of these results are doubtful; see the notes after them.", "substrate": {"formula": "As2Te3", "space_group": "C2/m", "lattice_lengths_A": [14.653, 4.022, 10.022], "face": "(100)", "cells_in_the_ending": 1, "outer_planes_before_relaxing": "Te, AsTe at 1.3 Å, AsTe at 2.6 Å", "on_the_relaxed_bare_face": "each element's outermost atom lies at a depth of 0.0 Å for Te and 1.2 Å for As", "hse06_gap_eV": 0.58, "r2scan_rvv10_gap_without_spin_orbit_coupling_eV": 0.57, "spin_orbit_coupling_included": true, "bare_ionisation_energy_eV": 4.82, "bare_electron_affinity_eV": 4.24}, "film": {"formula": "Sr2Ge", "space_group": "Pnma", "lattice_lengths_A": [8.11, 5.14, 9.569], "face": "(001)", "cells_in_the_ending": 1, "outer_planes_before_relaxing": "Sr, SrGe at 0.8 Å, SrGe at 2.5 Å", "on_the_relaxed_bare_face": "each element's outermost atom lies at a depth of 0.0 Å for Sr and 0.8 Å for Ge", "note": "The lattice lengths are the unstrained crystal's, and the bare levels the strained film's.", "hse06_gap_eV": 0.78, "r2scan_rvv10_gap_without_spin_orbit_coupling_eV": 0.64, "spin_orbit_coupling_included": true, "bare_ionisation_energy_eV": 2.63, "bare_electron_affinity_eV": 1.84}, "fit": "2 cells of Sr₂Ge(001) on 2 of As₂Te₃(100), with [100] along [010], in 80.6 Å² and 140 atoms; the film is strained by −0.8% and −2.5% in the plane and +1.3% along its normal", "values": {"valence_offset_eV": 0.48, "conduction_offset_eV": 0.68, "work_of_separation_J_per_m2": 0.99, "shortest_distance_across_A": 2.8, "interface_dipole_eV": -1.72, "alignment": "staggered (type II), with the lower conduction edge in As₂Te₃ and the higher valence edge in Sr₂Ge"}, "standard_errors": {"valence_offset_eV": 0.2, "conduction_offset_eV": 0.2, "interface_dipole_eV": 0.2}, "definitions": {"valence_offset_eV": "The film's valence edge less the substrate's.", "conduction_offset_eV": "The film's conduction edge less the substrate's.", "work_of_separation_J_per_m2": "The energy to part the interface into two relaxed slabs, with the film still strained.", "shortest_distance_across_A": "The shortest distance between an atom of the substrate and one of the film.", "interface_dipole_eV": "How far joining raises the film's levels against the substrate's, from where a common vacuum level puts them.", "standard_errors": "Rough allowances for tied endings, a field in a slab, charge in r²SCAN's bands or a semimetal's gap on the k-mesh. They aren't statistical, and leave out the method's own error."}, "search": ["the learned potential PET-MAD, with D3's dispersion, relaxed 32 placings, and has a work of separation of 0.97 J/m² for this one", "As₂Te₃ ends, before relaxing and in one cell of its face, in Te, AsTe at 1.3 Å, AsTe at 2.6 Å", "Sr₂Ge ends, before relaxing and in one cell of its face, in Sr, SrGe at 0.8 Å, SrGe at 2.5 Å"], "other_endings": [], "bonding": "shortest distance across 2.80 Å (Ge–Te, the film's atom first); contacts within 1.17 times their covalent radii and 0.7 Å of both atoms' shortest: Ge–Te 2.5 per nm² at 2.80–2.92 Å, Sr–As 2.5 per nm² at 3.11–3.48 Å, Sr–Te 9.9 per nm² at 3.14–3.54 Å", "structure": {"cell_A": [[8.043, 0.0, 0.0], [0.0, 10.022, 0.0], [0.0, 0.0, 67.2]], "symbols": "Te As Te As Te Te As Te As Te Te As Te As Te Te As Te As Te Te As Te As Te Te As Te As Te Te As Te As Te Te As Te As Te Te As Te As Te Te As Te As Te Te As Te As Te Te As Te As Te Te As Te As Te Te As Te As Te Te As Te As Te Te As Te As Te Sr Ge Sr Sr Ge Sr Sr Ge Sr Sr Ge Sr Sr Ge Sr Sr Ge Sr Sr Ge Sr Sr Ge Sr Sr Ge Sr Sr Ge Sr Sr Ge Sr Sr Ge Sr Sr Ge Sr Sr Ge Sr Sr Ge Sr Sr Ge Sr Sr Ge Sr Sr Ge Sr Sr Ge Sr Sr Ge Sr", "substrate_atoms": 80, "positions_from_the_learned_potential_A": [[2.01, 5.13, 7.35], [8.04, 6.5, 8.55], [4.01, 1.83, 8.76], [2.0, 3.48, 9.89], [2.0, 8.78, 10.2], [4.02, 5.36, 10.91], [8.03, 0.61, 11.22], [2.0, 2.27, 12.34], [2.01, 7.55, 12.52], [0.0, 8.96, 13.72], [4.02, 4.61, 14.72], [2.01, 6.02, 15.92], [2.01, 1.3, 16.1], [4.02, 2.95, 17.21], [4.02, 8.18, 17.48], [2.01, 4.8, 18.27], [2.01, 0.01, 18.54], [4.02, 1.66, 19.64], [4.02, 6.96, 19.82], [2.01, 8.37, 21.03], [2.01, 4.02, 22.02], [0.0, 5.43, 23.23], [4.02, 0.71, 23.4], [2.01, 2.36, 24.51], [2.01, 7.59, 24.78], [4.02, 4.21, 25.57], [0.0, 9.44, 25.84], [2.01, 1.07, 26.95], [2.01, 6.37, 27.12], [0.0, 7.78, 28.33], [4.02, 3.43, 29.32], [2.05, 4.87, 30.38], [2.07, 0.1, 30.7], [4.08, 1.91, 31.71], [3.99, 7.03, 31.93], [2.08, 3.54, 32.78], [2.05, 8.96, 33.08], [4.08, 0.49, 34.22], [3.98, 5.61, 34.13], [3.09, 7.58, 36.31], [6.03, 5.13, 7.35], [4.02, 6.5, 8.55], [8.03, 1.83, 8.76], [6.02, 3.48, 9.89], [6.03, 8.78, 10.2], [8.04, 5.36, 10.91], [4.01, 0.61, 11.22], [6.03, 2.27, 12.34], [6.03, 7.55, 12.52], [4.02, 8.96, 13.72], [8.04, 4.61, 14.72], [6.03, 6.02, 15.92], [6.03, 1.3, 16.1], [8.04, 2.95, 17.21], [8.04, 8.18, 17.48], [6.03, 4.8, 18.27], [6.03, 0.01, 18.54], [8.04, 1.66, 19.64], [8.04, 6.96, 19.82], [6.03, 8.37, 21.03], [6.03, 4.02, 22.02], [4.02, 5.43, 23.23], [8.04, 0.71, 23.4], [6.03, 2.36, 24.51], [6.03, 7.59, 24.78], [8.04, 4.21, 25.57], [4.02, 9.44, 25.84], [6.03, 1.07, 26.95], [6.03, 6.37, 27.12], [4.02, 7.78, 28.33], [8.04, 3.43, 29.32], [6.17, 5.04, 30.64], [6.07, 0.1, 30.56], [8.02, 1.8, 31.62], [0.03, 6.93, 31.91], [6.08, 3.61, 32.86], [6.03, 8.87, 32.91], [7.98, 0.5, 34.28], [0.51, 6.19, 34.39], [6.2, 6.73, 35.25], [7.6, 0.96, 59.85], [5.97, 8.47, 59.03], [2.86, 8.46, 59.15], [5.06, 0.95, 57.39], [1.88, 0.95, 57.3], [7.86, 8.47, 56.53], [3.79, 8.47, 55.07], [5.95, 0.97, 54.39], [1.13, 0.96, 54.12], [6.73, 8.48, 52.62], [1.9, 8.47, 52.35], [4.07, 0.97, 51.67], [0.05, 0.97, 50.22], [5.92, 8.47, 49.54], [2.7, 8.48, 49.28], [5.16, 0.96, 47.77], [1.94, 0.96, 47.5], [7.81, 8.47, 46.83], [3.79, 8.47, 45.38], [5.95, 0.97, 44.7], [1.13, 0.96, 44.43], [6.73, 8.48, 42.93], [1.9, 8.47, 42.66], [4.06, 0.99, 41.88], [7.89, 0.98, 40.38], [5.94, 8.48, 39.82], [2.75, 8.51, 39.6], [4.9, 0.86, 37.58], [1.83, 0.99, 38.0], [0.12, 8.58, 36.98], [7.6, 5.97, 59.85], [5.97, 3.46, 59.03], [2.86, 3.45, 59.15], [5.06, 5.96, 57.39], [1.88, 5.96, 57.3], [7.86, 3.46, 56.53], [3.79, 3.46, 55.07], [5.95, 5.98, 54.39], [1.13, 5.97, 54.12], [6.73, 3.47, 52.62], [1.9, 3.46, 52.35], [4.07, 5.98, 51.67], [0.05, 5.98, 50.22], [5.92, 3.46, 49.54], [2.7, 3.47, 49.28], [5.16, 5.97, 47.77], [1.94, 5.97, 47.5], [7.81, 3.45, 46.83], [3.79, 3.46, 45.38], [5.95, 5.98, 44.7], [1.13, 5.97, 44.43], [6.73, 3.47, 42.93], [1.9, 3.46, 42.66], [4.04, 5.94, 41.95], [8.04, 6.0, 40.52], [5.79, 3.39, 39.95], [2.63, 3.42, 39.56], [5.19, 5.82, 38.12], [1.81, 5.9, 37.95], [0.85, 3.33, 35.98]], "relaxed_positions_A": [[2.01, 5.13, 7.35], [8.04, 6.5, 8.55], [4.01, 1.83, 8.76], [2.0, 3.48, 9.89], [2.0, 8.78, 10.2], [4.02, 5.36, 10.91], [8.03, 0.61, 11.22], [2.0, 2.27, 12.34], [2.01, 7.55, 12.52], [0.0, 8.96, 13.72], [4.02, 4.61, 14.72], [2.01, 6.02, 15.92], [2.01, 1.3, 16.1], [4.02, 2.95, 17.21], [4.02, 8.18, 17.48], [2.01, 4.8, 18.27], [2.01, 0.01, 18.54], [4.02, 1.66, 19.64], [4.02, 6.96, 19.82], [2.01, 8.37, 21.03], [2.01, 4.02, 22.02], [0.0, 5.43, 23.23], [4.02, 0.71, 23.4], [2.01, 2.36, 24.51], [2.01, 7.59, 24.78], [4.02, 4.21, 25.57], [0.0, 9.44, 25.84], [2.01, 1.07, 26.95], [2.01, 6.37, 27.12], [0.0, 7.78, 28.33], [4.02, 3.43, 29.32], [1.99, 4.97, 30.69], [2.05, 0.11, 30.49], [4.07, 1.73, 31.7], [4.0, 6.83, 31.98], [2.0, 3.37, 32.81], [1.96, 8.67, 32.87], [4.12, 0.48, 34.19], [3.56, 5.61, 34.29], [2.79, 8.75, 36.87], [6.03, 5.13, 7.35], [4.02, 6.5, 8.55], [8.03, 1.83, 8.76], [6.02, 3.48, 9.89], [6.03, 8.78, 10.2], [8.04, 5.36, 10.91], [4.01, 0.61, 11.22], [6.03, 2.27, 12.34], [6.03, 7.55, 12.52], [4.02, 8.96, 13.72], [8.04, 4.61, 14.72], [6.03, 6.02, 15.92], [6.03, 1.3, 16.1], [8.04, 2.95, 17.21], [8.04, 8.18, 17.48], [6.03, 4.8, 18.27], [6.03, 0.01, 18.54], [8.04, 1.66, 19.64], [8.04, 6.96, 19.82], [6.03, 8.37, 21.03], [6.03, 4.02, 22.02], [4.02, 5.43, 23.23], [8.04, 0.71, 23.4], [6.03, 2.36, 24.51], [6.03, 7.59, 24.78], [8.04, 4.21, 25.57], [4.02, 9.44, 25.84], [6.03, 1.07, 26.95], [6.03, 6.37, 27.12], [4.02, 7.78, 28.33], [8.04, 3.43, 29.32], [6.01, 4.8, 30.5], [6.04, -0.02, 30.63], [8.05, 1.72, 31.55], [0.14, 6.77, 32.2], [6.07, 3.47, 32.78], [6.05, 8.87, 33.08], [8.07, 0.39, 34.17], [1.28, 6.69, 34.71], [5.98, 6.48, 35.33], [7.47, 1.12, 60.06], [5.84, 8.64, 59.24], [2.73, 8.63, 59.36], [4.93, 1.12, 57.6], [1.75, 1.12, 57.51], [7.74, 8.63, 56.74], [3.66, 8.63, 55.28], [5.83, 1.13, 54.6], [1.01, 1.12, 54.33], [6.6, 8.65, 52.83], [1.78, 8.64, 52.56], [3.94, 1.13, 51.88], [-0.08, 1.13, 50.43], [5.8, 8.64, 49.76], [2.58, 8.65, 49.49], [5.03, 1.12, 47.98], [1.81, 1.13, 47.72], [7.69, 8.63, 47.04], [3.66, 8.63, 45.59], [5.83, 1.13, 44.91], [1.01, 1.12, 44.64], [6.6, 8.65, 43.14], [1.78, 8.64, 42.87], [3.96, 1.19, 42.16], [7.79, 1.1, 40.62], [5.83, 8.7, 40.03], [2.62, 8.69, 40.01], [4.91, 1.21, 37.95], [1.67, 1.04, 38.01], [-0.38, 8.61, 37.09], [7.47, 6.13, 60.06], [5.84, 3.63, 59.24], [2.73, 3.62, 59.36], [4.93, 6.13, 57.6], [1.75, 6.13, 57.51], [7.74, 3.62, 56.74], [3.66, 3.62, 55.28], [5.83, 6.14, 54.6], [1.01, 6.13, 54.33], [6.6, 3.64, 52.83], [1.78, 3.63, 52.56], [3.94, 6.14, 51.88], [-0.08, 6.14, 50.43], [5.8, 3.63, 49.76], [2.58, 3.63, 49.49], [5.03, 6.13, 47.98], [1.81, 6.14, 47.72], [7.69, 3.62, 47.04], [3.66, 3.62, 45.59], [5.83, 6.14, 44.91], [1.01, 6.13, 44.64], [6.6, 3.64, 43.14], [1.78, 3.63, 42.87], [3.92, 6.07, 42.2], [7.83, 6.19, 40.65], [5.64, 3.6, 40.07], [2.46, 3.61, 39.66], [4.86, 6.13, 38.24], [1.68, 6.31, 38.03], [0.34, 3.97, 35.87]], "largest_force_eV_per_A": 0.058}, "notes_on_the_results": {"warnings": ["In r²SCAN's narrower gaps the two crystals' bands overlap, so charge that passes between them may make the offsets too small.", "The joined cell has rearranged, moving an atom of Te in As₂Te₃ by 2.2 Å and an atom of Sr in Sr₂Ge by 1.7 Å, and another search could end elsewhere.", "The crystals have begun to react or mix, and the values include that. These atoms have lost at least half of their shortest bonds to their own crystal, and are bonded to the other: 1 Te of As₂Te₃ (from As to Ge).", "The comparison with measurements had no search of the whole zone, and took every spin–orbit shift from r²SCAN, so it doesn't test how the edges of As₂Te₃ are found here."]}, "run_times": ["structure search with the learned potential PET-MAD and D3 (140 atoms): 271 s on 16 vCPUs (AMD EPYC).", "r²SCAN+rVV10 potentials and edges of a bulk crystal in our DFT code, 2 runs (10 to 12 atoms): 6 to 7 s each on 16 vCPUs (AMD EPYC).", "HSE06 band edges of a bulk crystal in our DFT code, 2 runs (10 to 12 atoms): 15 to 19 s each on 16 vCPUs (AMD EPYC, Intel Xeon).", "r²SCAN+rVV10 relaxation of a slab in our DFT code, 2 runs (80 to 140 atoms): 86 to 3,464 s each on 16 vCPUs (AMD EPYC, Intel Xeon).", "r²SCAN+rVV10 single point of a slab in our DFT code, 3 runs (60 to 140 atoms): 63 to 391 s each on 16 vCPUs (AMD EPYC, Intel Xeon).", "r²SCAN+rVV10 relaxation of a slab in our DFT code (60 atoms): 229 s on 16 vCPUs (Intel Xeon).", "HSE06 band edges of As₂Te₃, at listed points and over the zone, in our DFT code (10 atoms): 22 s on 16 vCPUs (AMD EPYC).", "HSE06 band edges of As₂Te₃ over the zone, without and with spin–orbit coupling, each started from r²SCAN, in our DFT code (10 atoms): 510 s on 16 vCPUs (Intel Xeon).", "HSE06 band edges of Sr₂Ge, at listed points and over the zone, in our DFT code (12 atoms): 17 s on 16 vCPUs (AMD EPYC)."]}